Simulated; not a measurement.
{"material": "I-42d AgInTe₂(001) on I4/mmm SnF₄(001)", "family": "junctions of semiconductors and insulators", "design": {"substrate": "SnF4", "film": "AgInTe2", "fit": 1}, "method": "One abrupt interface between two stoichiometric slabs in vacuum, at 0 K, with the film strained to the substrate. Indices are on the axes of each space group's standard setting. Each crystal was relaxed beforehand in r²SCAN+rVV10 in VASP. The learned potential PET-MAD ranked its faces and endings, and with D3 chose the arrangement, and but for magnetic metals and some other magnets set the film's thinning and inner displacements and each slab's far face, which DFT holds as they are. r²SCAN+rVV10 in our DFT code (PAW, 480 eV, dipole correction) relaxed up to 6 Å on each side of the interface, and the same atoms of each slab alone, for up to three pairs of endings. The values are those of the pair with the highest work of separation less the cost of its two cuts, which is the potential's less what the bare slabs gain in DFT. Band edges are those of the unstrained bulk crystals in HSE06, plus any spin–orbit shift from r²SCAN in VASP, lined up by the atoms' potentials in each slab's middle, and followed to the interface along any field there.", "check_against_measurements": {"summary": "The valence offsets were compared with published measurements on 103 pairs, whatever face was measured, and the conduction offsets on 40, many of them derived from measured gaps. They were 0.91 and 0.93 eV off (root mean square). Half of the valence offsets were within 0.38 eV, but 19 missed by over 1 eV, and the worst by 3.9 eV. Sorted afterwards, those with a face that is said to be made neutral by a partly filled plane, or with a warning of a field, did no better than predicting no change, and those with a gap of over 6 eV were about 1.2 eV off. The work and the dipole are unchecked. About a fifth of the library was added after this comparison: most of its magnets, ordered alloys and semimetals, every crystal of over 24 atoms, and those with Pr, Nd or a noble gas.", "properties": {"valence offset": {"bar": "missed, with a mean error in a change of 0.92 eV, against a bar of 0.35 and 1.76 for predicting no change", "least_change_taken_as_resolved": "0.95 eV"}, "conduction offset": {"bar": "missed, with a mean error in a change of 0.70 eV, against a bar of 0.35 and 1.42 for predicting no change", "least_change_taken_as_resolved": "0.95 eV"}}}, "known_limit": "Our DFT code often warns that a k-mesh, which is shifted off Γ, lacks the crystal's symmetry. For 107 bulk crystals with that warning, the HSE06 gaps were within 0.1 eV of VASP's. Its effect on the slabs is untested.", "warnings": ["Nothing tests how far the two crystals would react in time, or whether this interface could be grown. Other faces, endings or oxygen contents can give very different values."], "caution": "Some of these results are doubtful; see the notes after them.", "substrate": {"formula": "SnF4", "space_group": "I4/mmm", "lattice_lengths_A": [4.065, 4.065, 7.606], "face": "(001)", "cells_in_the_ending": 1, "outer_planes_before_relaxing": "F, SnF₂ at 1.9 Å", "on_the_relaxed_bare_face": "each element's outermost atom lies at a depth of 0.0 Å for F and 1.9 Å for Sn", "hse06_gap_eV": 5.54, "r2scan_rvv10_gap_without_spin_orbit_coupling_eV": 4.07, "spin_orbit_coupling_included": true, "bare_ionisation_energy_eV": 12.5, "bare_electron_affinity_eV": 6.96}, "film": {"formula": "AgInTe2", "space_group": "I-42d", "lattice_lengths_A": [6.496, 6.496, 12.691], "face": "(001)", "cells_in_the_ending": 1, "outer_planes_before_relaxing": "Te, AgIn at 1.6 Å (the cut goes through a plane of Te₂, and leaves it partly filled, with Te)", "on_the_relaxed_bare_face": "each element's outermost atom lies at a depth of 0.0 Å for Te, 1.9 Å for Ag and 2.1 Å for In", "note": "The lattice lengths are the unstrained crystal's, and the bare levels the strained film's.", "hse06_gap_eV": 0.8, "r2scan_rvv10_gap_without_spin_orbit_coupling_eV": 0.55, "spin_orbit_coupling_included": true, "bare_ionisation_energy_eV": 5.78, "bare_electron_affinity_eV": 4.98}, "fit": "2 cells of AgInTe₂(001) on 5 of SnF₄(001), with [110] along [120], in 82.6 Å² and 181 atoms; the film is strained by −1.1% and −1.1% in the plane and +1.8% along its normal", "values": {"valence_offset_eV": 5.39, "conduction_offset_eV": 0.64, "work_of_separation_J_per_m2": 0.1, "shortest_distance_across_A": 3.2, "interface_dipole_eV": -1.33, "alignment": "staggered (type II), with the lower conduction edge in SnF₄ and the higher valence edge in AgInTe₂"}, "standard_errors": {"valence_offset_eV": 0.2, "conduction_offset_eV": 0.2, "interface_dipole_eV": 0.2}, "definitions": {"valence_offset_eV": "The film's valence edge less the substrate's.", "conduction_offset_eV": "The film's conduction edge less the substrate's.", "work_of_separation_J_per_m2": "The energy to part the interface into two relaxed slabs, with the film still strained.", "shortest_distance_across_A": "The shortest distance between an atom of the substrate and one of the film.", "interface_dipole_eV": "How far joining raises the film's levels against the substrate's, from where a common vacuum level puts them.", "standard_errors": "Rough allowances for tied endings, a field in a slab, charge in r²SCAN's bands or a semimetal's gap on the k-mesh. They aren't statistical, and leave out the method's own error."}, "search": ["the learned potential PET-MAD, with D3's dispersion, relaxed 32 placings, and has a work of separation of 0.22 J/m² for this one", "SnF₄ ends, before relaxing and in one cell of its face, in F, SnF₂ at 1.9 Å", "AgInTe₂ ends, before relaxing and in one cell of its face, in Te, AgIn at 1.6 Å (the cut goes through a plane of Te₂, and leaves it partly filled, with Te)"], "other_endings": [], "bonding": "shortest distance across 3.20 Å (Te–F, the film's atom first); contacts within 1.17 times their covalent radii and 0.7 Å of both atoms' shortest: none", "structure": {"cell_A": [[4.065, 8.129, 0.0], [-8.129, 4.065, 0.0], [0.0, 0.0, 60.48]], "symbols": "F Sn F F F F Sn F F F F Sn F F F F Sn F F F F Sn F F F F Sn F F F F Sn F F F F Sn F F F F Sn F F F F Sn F F F F Sn F F F F Sn F F F F Sn F F F F Sn F F F F Sn F F F F Sn F F F F Sn F F F F Sn F F F F Sn F F F F Sn F F F F Sn F F F F Sn F F F F Sn F F F F Sn F F F F Sn F F F Te Ag In Te Te Ag In Te Te Ag In Te Te Ag In Te Te Ag In Te Te Ag In Te Te Ag In Te Te Ag In Te Te Ag In Te Te Ag In Te Te Ag In Te Te Ag In Te Te Ag In Te Te Ag In Te", "substrate_atoms": 125, "positions_from_the_learned_potential_A": [[-4.08, 4.07, 7.84], [-4.07, 4.06, 9.72], [-4.07, 6.09, 9.7], [-2.04, 4.06, 9.7], [-0.0, 8.13, 11.61], [-2.03, 6.1, 11.74], [-2.03, 6.1, 13.63], [-2.03, 4.06, 13.63], [-4.06, 6.1, 13.63], [-2.03, 6.1, 15.53], [-4.06, 4.06, 15.53], [-4.06, 4.06, 17.43], [-4.06, 6.1, 17.43], [-2.03, 4.06, 17.43], [-0.0, 8.13, 19.33], [-2.03, 6.1, 19.34], [-2.03, 6.1, 21.24], [-2.03, 4.06, 21.24], [-4.06, 6.1, 21.24], [-2.03, 6.11, 23.14], [-4.05, 4.1, 23.19], [-4.05, 4.07, 25.07], [-4.06, 6.1, 25.2], [-2.02, 4.08, 25.18], [-0.0, 8.21, 26.96], [-4.08, 8.13, 7.84], [-4.07, 8.13, 9.72], [-4.07, 10.16, 9.7], [-2.04, 8.13, 9.7], [-4.07, 4.07, 11.61], [-2.03, 10.16, 11.74], [-2.03, 10.16, 13.63], [-2.03, 8.13, 13.63], [-4.06, 10.16, 13.63], [-2.03, 10.16, 15.53], [-4.06, 8.13, 15.53], [-4.06, 8.13, 17.43], [-4.06, 10.16, 17.43], [-2.03, 8.13, 17.43], [-4.06, 4.06, 19.33], [-2.03, 10.16, 19.34], [-2.03, 10.16, 21.24], [-2.03, 8.13, 21.24], [-4.06, 10.16, 21.24], [-2.03, 10.16, 23.14], [-4.07, 8.13, 23.21], [-4.05, 8.14, 25.09], [-4.06, 10.17, 25.19], [-2.02, 8.13, 25.14], [-4.1, 4.02, 26.96], [4.05, 8.13, 7.84], [4.06, 8.13, 9.72], [-0.0, 2.03, 9.7], [-6.1, 4.06, 9.7], [-4.07, 8.13, 11.61], [-6.1, 6.1, 11.74], [-6.1, 6.1, 13.63], [-6.1, 4.06, 13.63], [-0.0, 2.03, 13.63], [-6.1, 6.1, 15.53], [-8.13, 4.06, 15.53], [0.0, 0.0, 17.43], [-0.0, 2.03, 17.43], [-6.1, 4.06, 17.43], [-4.06, 8.13, 19.33], [-6.1, 6.1, 19.34], [-6.1, 6.1, 21.24], [-6.1, 4.06, 21.24], [-0.0, 2.03, 21.24], [-6.1, 6.1, 23.14], [4.06, 8.12, 23.19], [-8.12, 4.08, 25.07], [-0.0, 2.04, 25.14], [-6.09, 4.07, 25.12], [-4.03, 8.13, 26.99], [-0.01, 4.07, 7.84], [-0.0, 4.06, 9.72], [-0.0, 6.09, 9.7], [2.03, 4.06, 9.7], [-0.0, 0.0, 11.61], [2.03, 6.1, 11.74], [2.03, 6.1, 13.63], [2.03, 4.06, 13.63], [-0.0, 6.1, 13.63], [2.03, 6.1, 15.53], [0.0, 4.06, 15.53], [-0.0, 4.06, 17.43], [-0.0, 6.1, 17.43], [2.03, 4.06, 17.43], [4.06, 8.13, 19.33], [2.03, 6.1, 19.34], [2.03, 6.1, 21.24], [2.03, 4.06, 21.24], [-0.0, 6.1, 21.24], [2.03, 6.1, 23.14], [0.01, 4.1, 23.23], [0.01, 4.08, 25.12], [0.02, 6.11, 25.22], [-6.08, 8.13, 25.2], [-8.1, 4.12, 26.96], [-0.01, 8.13, 7.84], [-0.0, 8.13, 9.72], [-0.0, 10.16, 9.7], [2.03, 8.13, 9.7], [-0.0, 4.07, 11.61], [-2.03, 2.03, 11.74], [-2.03, 2.03, 13.63], [2.03, 8.13, 13.63], [-4.06, 2.03, 13.63], [-2.03, 2.03, 15.53], [0.0, 8.13, 15.53], [-0.0, 8.13, 17.43], [-4.06, 2.03, 17.43], [2.03, 8.13, 17.43], [-0.0, 4.06, 19.33], [-2.03, 2.03, 19.34], [-2.03, 2.03, 21.24], [2.03, 8.13, 21.24], [-4.06, 2.03, 21.24], [-2.03, 2.03, 23.14], [0.01, 8.11, 23.18], [0.01, 8.14, 25.06], [-4.05, 2.04, 25.09], [2.04, 8.12, 25.18], [0.01, 4.04, 27.01], [-0.42, 7.58, 52.64], [0.61, 6.0, 50.77], [-1.93, 7.75, 50.46], [2.57, 7.83, 49.28], [0.62, 3.98, 48.99], [0.73, 8.91, 47.52], [-1.56, 4.92, 47.48], [-0.5, 6.98, 45.89], [-4.56, 8.96, 45.89], [-2.53, 7.98, 44.27], [1.54, 5.94, 44.28], [0.49, 3.91, 42.66], [2.59, 7.97, 42.66], [-3.54, 11.02, 41.04], [-5.57, 6.96, 41.05], [-4.56, 9.02, 39.43], [-0.49, 6.93, 39.43], [1.54, 5.94, 37.81], [-2.53, 7.97, 37.82], [2.53, 7.97, 36.2], [0.55, 3.91, 36.2], [-5.53, 7.1, 34.56], [-3.53, 11.0, 34.61], [-0.5, 7.01, 33.08], [-4.39, 8.97, 32.88], [-2.56, 7.1, 31.34], [1.83, 6.48, 31.61], [2.01, 7.89, 29.4], [-6.52, 5.55, 52.64], [-5.49, 3.97, 50.77], [0.11, 1.65, 50.46], [-3.53, 5.79, 49.28], [-1.41, 10.07, 48.99], [-5.37, 6.88, 47.52], [-3.59, 11.02, 47.48], [-6.59, 4.95, 45.89], [-2.52, 2.87, 45.89], [-0.49, 1.88, 44.27], [-4.56, 3.91, 44.28], [-1.54, 10.0, 42.66], [-3.51, 5.94, 42.66], [-1.51, 4.93, 41.04], [0.53, 8.99, 41.05], [-2.53, 2.92, 39.43], [-6.59, 4.9, 39.43], [-4.56, 3.91, 37.81], [-0.5, 1.88, 37.82], [-3.57, 5.94, 36.2], [-1.48, 10.0, 36.2], [0.59, 9.18, 34.54], [-1.51, 4.87, 34.59], [-6.67, 5.01, 33.05], [-2.41, 2.91, 32.78], [-0.59, 0.96, 31.26], [-4.31, 4.57, 31.57], [-4.24, 6.22, 29.5]], "relaxed_positions_A": [[-4.08, 4.07, 7.84], [-4.07, 4.06, 9.72], [-4.07, 6.09, 9.7], [-2.04, 4.06, 9.7], [-0.0, 8.13, 11.61], [-2.03, 6.1, 11.74], [-2.03, 6.1, 13.63], [-2.03, 4.06, 13.63], [-4.06, 6.1, 13.63], [-2.03, 6.1, 15.53], [-4.06, 4.06, 15.53], [-4.06, 4.06, 17.43], [-4.06, 6.1, 17.43], [-2.03, 4.06, 17.43], [0.0, 8.13, 19.33], [-2.03, 6.1, 19.34], [-2.03, 6.1, 21.24], [-2.03, 4.06, 21.24], [-4.06, 6.1, 21.24], [-2.03, 6.1, 23.13], [-4.05, 4.09, 23.17], [-4.06, 4.07, 25.06], [-4.06, 6.1, 25.15], [-2.02, 4.08, 25.13], [-0.04, 8.17, 26.93], [-4.08, 8.13, 7.84], [-4.07, 8.13, 9.72], [-4.07, 10.16, 9.7], [-2.04, 8.13, 9.7], [-4.07, 4.07, 11.61], [-2.03, 10.16, 11.74], [-2.03, 10.16, 13.63], [-2.03, 8.13, 13.63], [-4.06, 10.16, 13.63], [-2.03, 10.16, 15.53], [-4.06, 8.13, 15.53], [-4.06, 8.13, 17.43], [-4.06, 10.16, 17.43], [-2.03, 8.13, 17.43], [-4.06, 4.06, 19.33], [-2.03, 10.16, 19.34], [-2.03, 10.16, 21.24], [-2.03, 8.13, 21.24], [-4.06, 10.16, 21.24], [-2.03, 10.16, 23.13], [-4.07, 8.12, 23.18], [-4.06, 8.13, 25.07], [-4.06, 10.17, 25.1], [-2.03, 8.12, 25.08], [-4.08, 4.0, 26.94], [4.05, 8.13, 7.84], [4.06, 8.13, 9.72], [-0.0, 2.03, 9.7], [-6.1, 4.06, 9.7], [-4.07, 8.13, 11.61], [-6.1, 6.1, 11.74], [-6.1, 6.1, 13.63], [-6.1, 4.06, 13.63], [0.0, 2.03, 13.63], [-6.1, 6.1, 15.53], [-8.13, 4.06, 15.53], [0.0, 0.0, 17.43], [0.0, 2.03, 17.43], [-6.1, 4.06, 17.43], [-4.06, 8.13, 19.33], [-6.1, 6.1, 19.34], [-6.1, 6.1, 21.24], [-6.1, 4.06, 21.24], [0.0, 2.03, 21.24], [-6.1, 6.1, 23.13], [4.05, 8.13, 23.17], [-8.12, 4.07, 25.06], [-0.01, 2.04, 25.1], [-6.09, 4.07, 25.08], [-4.03, 8.16, 26.95], [-0.01, 4.07, 7.84], [-0.0, 4.06, 9.72], [-0.0, 6.09, 9.7], [2.03, 4.06, 9.7], [-0.0, 0.0, 11.61], [2.03, 6.1, 11.74], [2.03, 6.1, 13.63], [2.03, 4.06, 13.63], [0.0, 6.1, 13.63], [2.03, 6.1, 15.53], [0.0, 4.06, 15.53], [0.0, 4.06, 17.43], [0.0, 6.1, 17.43], [2.03, 4.06, 17.43], [4.06, 8.13, 19.33], [2.03, 6.1, 19.34], [2.03, 6.1, 21.24], [2.03, 4.06, 21.24], [0.0, 6.1, 21.24], [2.04, 6.1, 23.13], [0.01, 4.08, 23.2], [0.01, 4.07, 25.09], [0.02, 6.1, 25.14], [-6.09, 8.13, 25.14], [-8.09, 4.08, 26.94], [-0.01, 8.13, 7.84], [-0.0, 8.13, 9.72], [-0.0, 10.16, 9.7], [2.03, 8.13, 9.7], [-0.0, 4.07, 11.61], [-2.03, 2.03, 11.74], [-2.03, 2.03, 13.63], [2.03, 8.13, 13.63], [-4.06, 2.03, 13.63], [-2.03, 2.03, 15.53], [0.0, 8.13, 15.53], [0.0, 8.13, 17.43], [-4.06, 2.03, 17.43], [2.03, 8.13, 17.43], [0.0, 4.06, 19.33], [-2.03, 2.03, 19.34], [-2.03, 2.03, 21.24], [2.03, 8.13, 21.24], [-4.06, 2.03, 21.24], [-2.03, 2.03, 23.13], [0.02, 8.11, 23.16], [0.0, 8.13, 25.05], [-4.05, 2.03, 25.06], [2.04, 8.13, 25.14], [0.01, 4.05, 26.97], [-0.41, 7.59, 52.64], [0.62, 6.01, 50.77], [-1.91, 7.76, 50.46], [2.58, 7.84, 49.28], [0.63, 3.99, 48.99], [0.74, 8.92, 47.52], [-1.54, 4.93, 47.48], [-0.49, 6.99, 45.89], [-4.54, 8.97, 45.89], [-2.52, 7.98, 44.27], [1.55, 5.95, 44.27], [0.51, 3.92, 42.65], [2.6, 7.98, 42.66], [-3.53, 11.03, 41.04], [-5.56, 6.97, 41.04], [-4.55, 9.03, 39.43], [-0.48, 6.94, 39.43], [1.55, 5.95, 37.81], [-2.52, 7.98, 37.81], [2.54, 7.98, 36.19], [0.56, 3.92, 36.2], [-5.51, 7.11, 34.55], [-3.53, 10.99, 34.6], [-0.53, 7.02, 33.08], [-4.39, 8.97, 32.84], [-2.58, 7.11, 31.33], [1.82, 6.5, 31.6], [1.89, 8.05, 29.47], [-6.51, 5.56, 52.64], [-5.48, 3.98, 50.77], [0.12, 1.66, 50.46], [-3.52, 5.8, 49.28], [-1.4, 10.08, 48.99], [-5.35, 6.89, 47.52], [-3.58, 11.03, 47.48], [-6.58, 4.96, 45.89], [-2.51, 2.88, 45.89], [-0.48, 1.89, 44.27], [-4.55, 3.92, 44.27], [-1.53, 10.01, 42.65], [-3.5, 5.95, 42.66], [-1.5, 4.94, 41.04], [0.54, 9.0, 41.04], [-2.52, 2.93, 39.43], [-6.58, 4.91, 39.43], [-4.55, 3.92, 37.81], [-0.49, 1.89, 37.81], [-3.56, 5.95, 36.19], [-1.47, 10.01, 36.2], [0.6, 9.17, 34.54], [-1.51, 4.87, 34.6], [-6.63, 5.0, 33.06], [-2.38, 2.89, 32.8], [-0.58, 0.96, 31.32], [-4.29, 4.52, 31.55], [-4.24, 6.17, 29.49]], "largest_force_eV_per_A": 0.018}, "notes_on_the_results": {"warnings": ["The slab of SnF₄ carries a field, by which its levels are put 0.13 eV lower at the interface than in its middle. The values are less sure for that.", "AgInTe₂'s bare levels, and so the dipole, are those of its partly filled plane, and may be far from a real surface's. So may the line-up, where the crystals hardly bond.", "In r²SCAN's narrower gaps the two crystals' bands overlap, so charge that passes between them may make the offsets too small."]}, "run_times": ["structure search with the learned potential PET-MAD and D3 (181 atoms): 562 s on 16 vCPUs (AMD EPYC).", "r²SCAN+rVV10 potentials and edges of a bulk crystal in our DFT code, 2 runs (5 to 8 atoms): 5 to 6 s each on 16 vCPUs (AMD EPYC).", "HSE06 band edges of a bulk crystal in our DFT code, 2 runs (5 to 8 atoms): 6 to 16 s each on 16 vCPUs (AMD EPYC).", "r²SCAN+rVV10 relaxation of a slab in our DFT code, 3 runs (56 to 181 atoms): 71 to 843 s each on 16 vCPUs (Intel Xeon).", "r²SCAN+rVV10 single point of a slab in our DFT code (181 atoms): 400 s on 60 vCPUs (Intel Xeon).", "r²SCAN+rVV10 single point of a slab in our DFT code, 2 runs (56 to 125 atoms): 115 to 201 s each on 16 vCPUs (Intel Xeon)."]}